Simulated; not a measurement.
{"formula": "Na6BeS4", "space_group": "P6_3mc", "property": "lattice thermal conductivity", "of": {"temperature_K": 300}, "method": {"name": "the phonons' Boltzmann equation with three-phonon, four-phonon and isotope scattering, and wave-like tunnelling between branches, on forces from r²SCAN", "program": "The DFT code, phono3py 4.13 and FourPhonon 1.3, with our own scripts for the force constants", "known_error": "In our test of r²SCAN near 300 K on 44 crystals that are bonded in three dimensions, it lay typically 13% above single crystals' measured values and 50% above polycrystals', and one in ten was off by a factor of 2."}, "notes": ["The crystal is taken as perfectly ordered, and any mixing of its elements on one kind of site, as in a solid solution, would usually lower the conductivity, and greatly if their masses differ widely.", "The conductivity is a mean over directions, for the perfect lattice as it is at 0 K, whether or not that survives to this temperature.", "The force constants were fitted to the forces in 64 randomly displaced supercells, with Born charges found by perturbation theory with r²SCAN.", "The strongest bonds set the cubic forces' share, which says little of a loosely held atom.", "The carriers' medians are weighted by the heat that each mode carries, and that of the free path needn't be the product of the other two. These medians follow whichever modes still carry the heat, so more scattering can raise them.", "Branches are counted from the lowest at each wavevector.", "The phonons' mesh has 343 wavevectors, and a listed mode's share of the heat is that of all its equivalent wavevectors together. The modes nearest Γ also stand for the longer waves that the mesh misses, so their shares, and those of the lowest frequencies, depend on the mesh.", "Tunnelling between branches is in the conductivity, and is left out of the shares of the heat and of the medians.", "An element's sites are numbered in the order in which the structure lists them.", "Wavevectors q are in the reciprocal axes of the conventional cell.", "The remaining notes are on the crystal's structure and ground state.", "The gap in r²SCAN is typically 20 to 30% too narrow, by our tests."], "values": {"conductivity_W_per_m_K": 2.0, "conductivity_by_axis_W_per_m_K": {"a": 2.0, "b": 2.0, "c": 2.1}, "isotopically_pure_conductivity_W_per_m_K": 2.0, "conductivity_in_100_nm_grains_W_per_m_K": 1.6, "conductivity_by_axis_within_one_100_nm_grain_W_per_m_K": {"a": 1.6, "b": 1.6, "c": 1.7}, "frequency_below_which_heat_is_carried_in_100_nm_grains_cm-1": {"50%": 59, "90%": 172}, "percent_of_heat_by_the_lowest_three_branches_in_100_nm_grains": 68, "lattice_thermal_diffusivity_mm2_per_s": 1.1, "isochoric_heat_capacity_MJ_per_m3_K": 1.88, "heat_carriers": {"median_free_path_nm": 19, "median_speed_km_per_s": 3.0, "median_lifetime_ps": 5.6, "percent_of_heat_capacity_that_carries_half_the_heat": 0.69}, "frequency_below_which_heat_is_carried_cm-1": {"50%": 51, "90%": 159}, "percent_of_heat_by_frequency_cm-1": {"0 to 25": 11, "25 to 50": 32, "50 to 75": 28, "75 to 100": 11, "100 to 125": 5, "125 to 150": 2, "150 to 175": 4, "175 to 200": 2, "200 to 225": 3, "over 225": 2}, "percent_of_heat_by_branch": {"1": 22, "2": 27, "3": 26, "4": 3, "5": 3, "6": 2, "7 to 66": 18}, "modes_that_carry_the_most_heat": [{"branch": 3, "at": "q = (1/7, 0, 0)", "equivalent_wavevectors": 6, "frequency_cm-1": 36, "speed_km_per_s": 5.6, "lifetime_ps": 13, "percent_of_heat": 6.7}, {"branch": 3, "at": "q = (1/7, 0, 1/7)", "equivalent_wavevectors": 12, "frequency_cm-1": 51, "speed_km_per_s": 5.1, "lifetime_ps": 7.8, "percent_of_heat": 6.4}, {"branch": 2, "at": "q = (1/7, 0, 1/7)", "equivalent_wavevectors": 12, "frequency_cm-1": 30, "speed_km_per_s": 3.1, "lifetime_ps": 18, "percent_of_heat": 5.3}, {"branch": 2, "at": "q = (1/7, 0, 0)", "equivalent_wavevectors": 6, "frequency_cm-1": 20, "speed_km_per_s": 3.1, "lifetime_ps": 29, "percent_of_heat": 4.8}, {"branch": 1, "at": "q = (1/7, 0, 1/7)", "equivalent_wavevectors": 12, "frequency_cm-1": 30, "speed_km_per_s": 3.0, "lifetime_ps": 13, "percent_of_heat": 4.0}, {"branch": 3, "at": "q = (0, 0, 1/7)", "equivalent_wavevectors": 2, "frequency_cm-1": 38, "speed_km_per_s": 5.2, "lifetime_ps": 15, "percent_of_heat": 3.0}, {"branch": 1, "at": "q = (1/7, 0, 0)", "equivalent_wavevectors": 6, "frequency_cm-1": 20, "speed_km_per_s": 3.0, "lifetime_ps": 18, "percent_of_heat": 2.8}, {"branch": 3, "at": "q = (1/7, 1/7, 1/7)", "equivalent_wavevectors": 12, "frequency_cm-1": 69, "speed_km_per_s": 4.5, "lifetime_ps": 4.5, "percent_of_heat": 2.3}], "heat_capacity_weighted_anharmonic_linewidth_percent_of_frequency": 2.6, "cubic_forces_at_classical_thermal_displacements_percent_of_harmonic": 25, "four_phonon_percent_of_heat_carrying_phonons_scattering": 9, "tunnelling_percent_of_conductivity": 18}, "structure": {"cell": {"a": 8.688, "c": 6.775}, "sites": [["Na", "6c", 0.147, 0.853, 0], ["Na", "6c", 0.4718, 0.5282, 0.3176], ["Be", "2b", "1/3", "2/3", 0.7082], ["S", "2b", "1/3", "2/3", 0.0288], ["S", "6c", 0.1956, 0.8044, 0.6052]], "relaxed_in": "r²SCAN", "starting_structure": "a guess, made by putting other elements into another crystal's structure, and relaxing or resizing it with learned potentials"}, "ground_state": {"method": "r²SCAN", "program": "dft", "energy_above_hull_meV_per_atom": 5, "magnetic_order": "none"}, "notes_on_the_results": {"notes": ["The conductivity would be 9% higher without four-phonon scattering, and unchanged in the relaxation-time approximation.", "Our own correction for the longest sound waves, which phono3py's mesh samples poorly, gives 13% of the conductivity.", "The grains' walls are taken to scatter every phonon. The conductivity in grains includes 0.37 W/(m K) of tunnelling, which was calculated again with the walls' scattering added to the modes' widths. The values by axis within one grain include tunnelling.", "Tunnelling isn't calculated again for the mean values without four-phonon scattering and with one isotope of each element, but is held at 0.37 W/(m K).", "By the fitted force constants, the lowest optical mode at Γ is 98 cm⁻¹, moving the atoms mostly perpendicular to c, with 64% of its kinetic energy on Na (36% on Na1 and 29% on Na2) and 35% on S (28% on S1); and the lowest mode of the waves that double the cell, at M, is 57 cm⁻¹, moving the atoms mostly perpendicular to c, with 48% of its kinetic energy on Na (26% on Na2 and 22% on Na1) and 48% on S (35% on S2 and 13% on S1). A mode can be low because its atoms are heavy, so these shares needn't show which atom is held most loosely.", "A separate calculation of its harmonic spectrum, by frozen waves, found no imaginary mode at its own wavevectors."]}, "run_times": {"this_property": ["Drawing of randomly displaced supercells: 2 s on 4 vCPUs (AMD EPYC).", "r²SCAN single point, 68 runs: from 4 s (66 atoms, 4 k-points) to 46 s (88 atoms, 6 k-points) on 16 vCPUs, summing to 11 min.", "r²SCAN DFPT permittivity and Born charges with their ground state (22 atoms, 36 k-points, further k-points of its own for the field's response): 31 s on 16 vCPUs (Intel Xeon).", "phono3py and FourPhonon, phonon Boltzmann transport with three-phonon scattering and randomly sampled four-phonon processes, after a fit of force constants to given forces (22 atoms, 343 three-phonon q-points): 3.8 min on 16 vCPUs (AMD EPYC).", "Together these used 4.2 vCPU-hours."]}}